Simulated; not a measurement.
{"material": "P2₁3 CoSi(110) on P-3m1 BaMg₂Bi₂(0001)", "family": "metals on semiconductors and insulators", "design": {"substrate": "BaMg2Bi2", "film": "CoSi", "fit": 1}, "method": "One abrupt interface between two stoichiometric slabs in vacuum, at 0 K, with the film strained to the substrate. Indices are on the axes of each space group's standard setting. Each crystal was relaxed beforehand in r²SCAN+rVV10 in VASP. The learned potential PET-MAD ranked its faces and endings, and with D3 chose the arrangement, and but for magnetic metals and some other magnets set the film's thinning and inner displacements and each slab's far face, which DFT holds as they are. r²SCAN+rVV10 in our DFT code (PAW, 480 eV, dipole correction) relaxed up to 6 Å on each side of the interface, and the same atoms of each slab alone, for up to three pairs of endings. The values are those of the pair with the highest work of separation less the cost of its two cuts, which is the potential's less what the bare slabs gain in DFT. Band edges are those of the unstrained bulk crystals in HSE06, plus any spin–orbit shift, lined up by the atoms' potentials in each slab's middle, and followed to the interface along any field there. The spin–orbit shifts of BaMg₂Bi₂ are HSE06's own, on that build. They're how far the whole zone's edges move, against the mean potential, when the coupling is turned on.", "check_against_measurements": {"summary": "The barriers were compared with published measurements on 249 pairs, whatever face was measured and with a pair's two barriers related by its measured gap, and were 0.45 eV off for electrons and 0.53 for holes (root mean square), with the largest misses on wide gaps. Their differences between two substrates under one metal beat predicting none, though for electrons only narrowly without the gaps of over 5 eV, but those between two metals on one substrate didn't: they were 0.44 eV off against 0.38, though 70% of those measured at 0.2 eV or more had the right sign. The works were compared with those of 62 pairs, mostly from liquid drops on ceramics or glass and then raised by 28% (the median by which the solid metals' calculated surface energies exceed their liquids' measured surface tensions), and were 0.76 J/m² too high on average, most of all on nitrides, SiC and diamond, and their differences were worse than predicting none (1.04 against 0.54 J/m²). The dipole is unchecked. Where two metals' barriers were calculated to differ by 0.65 eV or more, the measured difference was typically a third of that, so a ranking of metals is the calculation's, and may not hold in real contacts. The 25 electron barriers that were calculated at 0.6 eV or less, with 1.5 eV or more for holes, were 0.5 eV too low on average. About a fifth of the library was added after this comparison: most of its magnets, ordered alloys and semimetals, every crystal of over 24 atoms, and those with Pr, Nd or a noble gas. Eleven electron barriers with those metals, seven of them Cr's, were then 0.77 eV off, or 0.43 without Cr on BN, which was 2.2 eV too low. Three more were stopped unfinished.", "properties": {"electron barrier": {"bar": "missed, with an error in a change of substrate of 0.63 eV, against a bar of 0.40 and 1.31 for predicting no change", "least_change_taken_as_resolved": "0.65 eV"}, "hole barrier": {"bar": "missed, with an error in a change of substrate of 0.80 eV, against a bar of 0.40 and 1.71 for predicting no change", "least_change_taken_as_resolved": "0.8 eV"}}, "failed": {"a barrier's change between two metals on one substrate": "an error of 0.44 eV, against a bar of 0.40 and 0.38 for predicting no change", "work of separation": "an error in a change of 1.04 J/m², against a bar of 0.45 and 0.54 for predicting no change"}}, "known_limit": "Against measurements of liquid metals on crystals with a gap, this method's works of separation did worse than predicting no change. They are those of ideal, clean faces, and can be many times the measured ones, above all on diamond, SiC and nitrides.", "warnings": ["Nothing tests how far the two crystals would react in time, or whether this interface could be grown. Other faces, endings or oxygen contents can give very different values."], "caution": "Some of these results are doubtful; see the notes after them.", "substrate": {"formula": "BaMg2Bi2", "space_group": "P-3m1", "lattice_lengths_A": [4.86, 4.86, 8.248], "face": "(0001)", "cells_in_the_ending": 1, "outer_planes_before_relaxing": "Mg, Bi at 0.9 Å", "on_the_relaxed_bare_face": "each element's outermost atom lies at a depth of 0.0 Å for Mg, 0.6 Å for Bi and 2.9 Å for Ba", "hse06_gap_eV": 0.49, "r2scan_rvv10_gap_without_spin_orbit_coupling_eV": 1.05, "spin_orbit_coupling_included": true, "bare_ionisation_energy_eV": 3.51, "bare_electron_affinity_eV": 3.02}, "film": {"formula": "CoSi", "space_group": "P2_13", "lattice_lengths_A": [4.376, 4.376, 4.376], "face": "(110)", "cells_in_the_ending": 1, "outer_planes_before_relaxing": "Si, CoSi at 0.6 Å, Co₂ at 1.4 Å, CoSi at 2.1 Å", "on_the_relaxed_bare_face": "each element's outermost atom lies at a depth of 0.0 Å for Si and 0.6 Å for Co", "note": "The lattice lengths are the unstrained crystal's, and the bare levels the strained film's.", "bare_work_function_eV": 5.01}, "fit": "4 cells of CoSi(110) on 5 of BaMg₂Bi₂(0001), with [001] along [1-100], in 102.3 Å² and 203 atoms; the film is strained by −1.8% and −3.8% in the plane and +2.5% along its normal", "values": {"electron_barrier_eV": 0.45, "hole_barrier_eV": 0.04, "work_of_separation_J_per_m2": 1.34, "shortest_distance_across_A": 2.53, "interface_dipole_eV": 1.54}, "standard_errors": {}, "definitions": {"electron_barrier_eV": "The substrate's conduction edge less the Fermi level.", "hole_barrier_eV": "The Fermi level less the substrate's valence edge.", "work_of_separation_J_per_m2": "The energy to part the interface into two relaxed slabs, with the film still strained.", "shortest_distance_across_A": "The shortest distance between an atom of the substrate and one of the film.", "interface_dipole_eV": "How far joining raises the film's levels against the substrate's, from where a common vacuum level puts them."}, "search": ["the learned potential PET-MAD, with D3's dispersion, relaxed 32 placings, and has a work of separation of 1.44 J/m² for this one", "BaMg₂Bi₂ ends, before relaxing and in one cell of its face, in Mg, Bi at 0.9 Å", "CoSi ends, before relaxing and in one cell of its face, in Si, CoSi at 0.6 Å, Co₂ at 1.4 Å, CoSi at 2.1 Å", "CoSi is chiral, and the search may have laid it in either hand"], "other_endings": [], "bonding": "shortest distance across 2.53 Å (Co–Mg, the film's atom first); contacts within 1.17 times their covalent radii and 0.7 Å of both atoms' shortest: Co–Mg 10.8 per nm² at 2.53–3.04 Å, Si–Mg 8.8 per nm² at 2.65–2.95 Å, Si–Bi 2.9 per nm² at 2.70–2.89 Å, Co–Bi 2.9 per nm² at 2.89–2.92 Å", "structure": {"cell_A": [[0.0, 8.419, 0.0], [-12.151, -4.209, 0.0], [0.0, 0.0, 50.4]], "symbols": "Mg Bi Ba Bi Mg Mg Bi Ba Bi Mg Mg Bi Ba Bi Mg Mg Bi Ba Bi Mg Mg Bi Ba Bi Mg Mg Bi Ba Bi Mg Mg Bi Ba Bi Mg Mg Bi Ba Bi Mg Mg Bi Ba Bi Mg Mg Bi Ba Bi Mg Mg Bi Ba Bi Mg Mg Bi Ba Bi Mg Mg Bi Ba Bi Mg Mg Bi Ba Bi Mg Mg Bi Ba Bi Mg Si Co Si Co Co Co Si Si Si Co Si Co Co Co Si Si Si Co Si Co Co Co Si Si Si Co Si Co Co Co Si Si Si Co Si Co Co Co Si Si Si Co Si Co Co Co Si Si Si Co Si Co Co Co Si Si Si Co Si Co Co Co Si Si Si Co Si Co Co Co Si Si Si Co Si Co Co Co Si Si Si Co Si Co Co Co Si Si Si Co Si Co Co Co Si Si Si Co Si Co Co Co Si Si Si Co Si Co Co Co Si Si Si Co Si Co Co Co Si Si Si Co Si Co Co Co Si Si", "substrate_atoms": 75, "positions_from_the_learned_potential_A": [[-7.29, 1.41, 7.17], [-9.72, 2.81, 7.72], [-9.72, 0.0, 10.02], [-7.29, 1.4, 12.22], [-9.72, 2.81, 13.15], [-7.29, 1.4, 15.17], [-9.72, 2.81, 16.1], [-9.72, -0.0, 18.29], [-7.29, 1.4, 20.47], [-9.72, 2.81, 21.4], [-7.29, 1.4, 23.42], [-9.72, 2.81, 24.35], [-9.73, 0.0, 26.58], [-7.3, 1.42, 28.81], [-9.73, 2.84, 30.09], [-2.43, 1.41, 7.17], [-4.86, 2.81, 7.72], [-4.86, 0.0, 10.02], [-2.43, 1.4, 12.22], [-4.86, 2.81, 13.15], [-2.43, 1.4, 15.17], [-4.86, 2.81, 16.1], [-4.86, -0.0, 18.29], [-2.43, 1.4, 20.47], [-4.86, 2.81, 21.4], [-2.43, 1.4, 23.42], [-4.86, 2.81, 24.35], [-4.81, 0.08, 26.59], [-2.31, 1.76, 29.07], [-4.96, 3.09, 29.81], [-4.86, 5.61, 7.17], [-7.29, -1.4, 7.72], [-7.29, 4.21, 10.02], [-4.86, 5.61, 12.22], [-7.29, -1.4, 13.15], [-4.86, 5.61, 15.17], [-7.29, -1.4, 16.1], [-7.29, 4.21, 18.29], [-4.86, 5.61, 20.47], [-7.29, -1.4, 21.4], [-4.86, 5.61, 23.42], [-7.29, -1.4, 24.35], [-7.34, 4.14, 26.44], [-4.88, 5.55, 28.26], [-7.25, -1.69, 29.34], [-9.72, -2.8, 7.17], [-0.0, 2.81, 7.72], [-12.15, -4.21, 10.02], [-9.72, -2.81, 12.22], [0.0, 2.81, 13.15], [-9.72, -2.81, 15.17], [0.0, 2.81, 16.1], [0.0, 0.0, 18.29], [-9.72, -2.81, 20.47], [0.0, 2.81, 21.4], [-9.72, -2.81, 23.42], [0.0, 2.81, 24.35], [-0.06, 0.03, 26.58], [-9.72, -2.94, 28.46], [-11.61, -1.2, 29.75], [-0.0, 5.61, 7.17], [-2.43, 7.02, 7.72], [-2.43, 4.21, 10.02], [0.0, 5.61, 12.22], [-2.43, 7.02, 13.15], [0.0, 5.61, 15.17], [-2.43, 7.02, 16.1], [-2.43, 4.21, 18.29], [0.0, 5.61, 20.47], [-2.43, 7.02, 21.4], [0.0, 5.61, 23.42], [-2.43, 7.02, 24.35], [-2.34, 4.21, 26.52], [-0.12, 5.81, 29.02], [-3.46, 6.79, 30.32], [-9.49, -1.89, 43.23], [-3.97, 0.2, 42.63], [-5.82, -1.03, 42.71], [-6.29, 5.32, 41.98], [-7.89, -1.02, 41.8], [-4.18, 6.53, 41.06], [-8.41, 5.26, 41.26], [-4.83, 0.25, 40.52], [-6.37, -1.84, 40.16], [-7.0, 0.22, 39.54], [-8.81, -1.05, 39.58], [-9.38, -3.11, 38.89], [-4.84, -1.01, 38.63], [-7.24, -1.89, 37.99], [-5.4, 5.26, 37.98], [-7.88, 0.25, 37.4], [-9.39, -1.85, 37.01], [-3.95, 0.22, 36.41], [-5.78, -1.05, 36.43], [-6.35, 5.3, 35.78], [-7.88, -1.0, 35.52], [-4.19, 6.53, 34.87], [-8.45, 5.26, 34.85], [-4.82, 0.26, 34.26], [-6.35, -1.85, 33.93], [-7.0, 0.24, 33.31], [-8.87, -1.05, 33.25], [-9.38, -3.12, 32.7], [-4.9, -1.0, 32.44], [-7.24, -1.89, 31.87], [-5.42, 5.27, 31.66], [-7.92, 0.15, 31.22], [-3.42, 6.53, 43.23], [-10.05, 4.41, 42.63], [-11.89, 3.18, 42.71], [-0.21, 5.32, 41.98], [-1.82, 7.4, 41.8], [-10.26, 2.32, 41.06], [-2.33, 5.26, 41.26], [-10.91, 4.46, 40.52], [-0.3, 6.58, 40.16], [-0.92, 0.22, 39.54], [-2.74, 7.37, 39.58], [-3.31, 5.31, 38.89], [-10.92, 3.2, 38.63], [-1.16, 6.53, 37.99], [-11.48, 1.05, 37.98], [-1.8, 0.25, 37.4], [-3.31, 6.57, 37.01], [-10.03, 4.42, 36.42], [-11.87, 3.15, 36.42], [-0.28, 5.3, 35.75], [-1.8, 7.41, 35.5], [-10.27, 2.31, 34.87], [-2.37, 5.25, 34.8], [-10.91, 4.46, 34.27], [-0.3, 6.54, 33.84], [-0.92, 0.2, 33.28], [-2.77, 7.34, 33.18], [-3.32, 5.29, 32.57], [-10.95, 3.2, 32.44], [-1.14, 6.48, 31.63], [-11.4, 1.04, 31.65], [-1.7, 0.18, 31.15], [-9.49, 2.32, 43.23], [-3.97, 4.41, 42.63], [-5.82, 3.18, 42.71], [-6.29, 1.11, 41.98], [-7.89, 3.19, 41.8], [-4.18, 2.32, 41.06], [-8.41, 1.05, 41.26], [-4.83, 4.46, 40.52], [-6.37, 2.37, 40.16], [-7.0, 4.43, 39.54], [-8.81, 3.16, 39.58], [-9.38, 1.1, 38.89], [-4.84, 3.2, 38.63], [-7.24, 2.32, 37.99], [-5.4, 1.05, 37.98], [-7.88, 4.46, 37.4], [-9.39, 2.36, 37.01], [-3.95, 4.43, 36.41], [-5.78, 3.15, 36.43], [-6.35, 1.1, 35.76], [-7.88, 3.2, 35.52], [-4.2, 2.33, 34.86], [-8.45, 1.06, 34.83], [-4.83, 4.47, 34.25], [-6.38, 2.35, 33.85], [-7.01, 4.42, 33.32], [-8.84, 3.14, 33.19], [-9.38, 1.1, 32.59], [-4.9, 3.21, 32.42], [-7.24, 2.33, 31.6], [-5.37, 1.04, 31.74], [-7.89, 4.55, 31.17], [-3.42, 2.32, 43.23], [-10.05, 0.2, 42.63], [-11.89, -1.03, 42.71], [-0.21, 1.11, 41.98], [-1.82, 3.19, 41.8], [-10.26, -1.89, 41.06], [-2.33, 1.05, 41.26], [-10.91, 0.25, 40.52], [-0.3, 2.37, 40.16], [-0.92, 4.43, 39.54], [-2.74, 3.16, 39.58], [-3.31, 1.1, 38.89], [-10.92, -1.01, 38.63], [-1.16, 2.32, 37.99], [-11.48, -3.16, 37.98], [-1.8, 4.46, 37.4], [-3.31, 2.36, 37.01], [-10.03, 0.22, 36.42], [-11.87, -1.05, 36.43], [-0.28, 1.09, 35.76], [-1.81, 3.2, 35.49], [-10.28, -1.88, 34.89], [-2.37, 1.05, 34.81], [-10.91, 0.26, 34.25], [-0.3, 2.35, 33.85], [-0.94, 4.42, 33.24], [-2.79, 3.13, 33.17], [-3.28, 1.07, 32.61], [-10.96, -1.01, 32.42], [-1.14, 2.27, 31.66], [-11.38, -3.18, 31.68], [-1.85, 4.38, 31.14]], "relaxed_positions_A": [[-7.29, 1.41, 7.17], [-9.72, 2.81, 7.72], [-9.72, 0.0, 10.02], [-7.29, 1.4, 12.22], [-9.72, 2.81, 13.15], [-7.29, 1.4, 15.17], [-9.72, 2.81, 16.1], [-9.72, 0.0, 18.29], [-7.29, 1.4, 20.47], [-9.72, 2.81, 21.4], [-7.29, 1.4, 23.42], [-9.72, 2.81, 24.35], [-9.72, -0.01, 26.58], [-7.28, 1.42, 28.8], [-9.73, 2.83, 30.12], [-2.43, 1.41, 7.17], [-4.86, 2.81, 7.72], [-4.86, 0.0, 10.02], [-2.43, 1.4, 12.22], [-4.86, 2.81, 13.15], [-2.43, 1.4, 15.17], [-4.86, 2.81, 16.1], [-4.86, 0.0, 18.29], [-2.43, 1.4, 20.47], [-4.86, 2.81, 21.4], [-2.43, 1.4, 23.42], [-4.86, 2.81, 24.35], [-4.82, 0.06, 26.56], [-2.32, 1.72, 29.06], [-4.93, 3.12, 29.83], [-4.86, 5.61, 7.17], [-7.29, -1.4, 7.72], [-7.29, 4.21, 10.02], [-4.86, 5.61, 12.22], [-7.29, -1.4, 13.15], [-4.86, 5.61, 15.17], [-7.29, -1.4, 16.1], [-7.29, 4.21, 18.29], [-4.86, 5.61, 20.47], [-7.29, -1.4, 21.4], [-4.86, 5.61, 23.42], [-7.29, -1.4, 24.35], [-7.33, 4.16, 26.41], [-4.86, 5.55, 28.22], [-7.21, -1.69, 29.34], [-9.72, -2.8, 7.17], [-0.0, 2.81, 7.72], [-12.15, -4.21, 10.02], [-9.72, -2.81, 12.22], [0.0, 2.81, 13.15], [-9.72, -2.81, 15.17], [0.0, 2.81, 16.1], [0.0, 0.0, 18.29], [-9.72, -2.81, 20.47], [0.0, 2.81, 21.4], [-9.72, -2.81, 23.42], [0.0, 2.81, 24.35], [-0.04, 0.02, 26.55], [-9.7, -2.94, 28.47], [-11.61, -1.19, 29.77], [-0.0, 5.61, 7.17], [-2.43, 7.02, 7.72], [-2.43, 4.21, 10.02], [0.0, 5.61, 12.22], [-2.43, 7.02, 13.15], [0.0, 5.61, 15.17], [-2.43, 7.02, 16.1], [-2.43, 4.21, 18.29], [0.0, 5.61, 20.47], [-2.43, 7.02, 21.4], [0.0, 5.61, 23.42], [-2.43, 7.02, 24.35], [-2.34, 4.22, 26.5], [-0.12, 5.8, 28.99], [-3.48, 6.82, 30.32], [-9.5, -1.89, 43.28], [-3.98, 0.2, 42.68], [-5.82, -1.03, 42.75], [-6.29, 5.32, 42.03], [-7.9, -1.02, 41.85], [-4.19, 6.53, 41.11], [-8.41, 5.26, 41.31], [-4.84, 0.25, 40.57], [-6.38, -1.84, 40.21], [-7.0, 0.23, 39.59], [-8.82, -1.05, 39.63], [-9.39, -3.11, 38.94], [-4.85, -1.01, 38.68], [-7.24, -1.88, 38.04], [-5.41, 5.26, 38.02], [-7.88, 0.25, 37.45], [-9.4, -1.85, 37.06], [-3.96, 0.23, 36.44], [-5.8, -1.05, 36.47], [-6.36, 5.31, 35.83], [-7.9, -1.0, 35.54], [-4.2, 6.53, 34.88], [-8.46, 5.27, 34.88], [-4.82, 0.26, 34.29], [-6.37, -1.84, 33.95], [-7.01, 0.26, 33.3], [-8.87, -1.05, 33.28], [-9.37, -3.12, 32.7], [-4.92, -0.98, 32.44], [-7.26, -1.9, 31.86], [-5.42, 5.28, 31.72], [-7.94, 0.14, 31.21], [-3.42, 6.53, 43.28], [-10.05, 4.41, 42.68], [-11.9, 3.18, 42.75], [-0.22, 5.32, 42.03], [-1.82, 7.4, 41.85], [-10.27, 2.32, 41.11], [-2.34, 5.26, 41.31], [-10.91, 4.46, 40.57], [-0.3, 6.58, 40.21], [-0.93, 0.23, 39.59], [-2.74, 7.37, 39.63], [-3.31, 5.31, 38.94], [-10.92, 3.2, 38.68], [-1.17, 6.54, 38.04], [-11.48, 1.05, 38.02], [-1.81, 0.25, 37.45], [-3.32, 6.57, 37.06], [-10.04, 4.43, 36.45], [-11.88, 3.16, 36.45], [-0.29, 5.3, 35.8], [-1.82, 7.41, 35.51], [-10.28, 2.31, 34.88], [-2.38, 5.26, 34.84], [-10.91, 4.46, 34.29], [-0.31, 6.55, 33.87], [-0.92, 0.22, 33.3], [-2.78, 7.33, 33.21], [-3.32, 5.28, 32.56], [-10.97, 3.21, 32.44], [-1.16, 6.46, 31.63], [-11.4, 1.05, 31.69], [-1.71, 0.18, 31.19], [-9.5, 2.32, 43.28], [-3.98, 4.41, 42.68], [-5.82, 3.18, 42.75], [-6.29, 1.11, 42.03], [-7.9, 3.19, 41.85], [-4.19, 2.32, 41.11], [-8.41, 1.05, 41.31], [-4.84, 4.46, 40.57], [-6.38, 2.37, 40.21], [-7.0, 4.43, 39.59], [-8.82, 3.16, 39.63], [-9.39, 1.1, 38.94], [-4.85, 3.2, 38.68], [-7.24, 2.33, 38.04], [-5.41, 1.05, 38.02], [-7.88, 4.46, 37.45], [-9.4, 2.36, 37.06], [-3.95, 4.43, 36.44], [-5.8, 3.16, 36.46], [-6.35, 1.1, 35.8], [-7.89, 3.2, 35.53], [-4.21, 2.33, 34.88], [-8.45, 1.06, 34.87], [-4.85, 4.47, 34.28], [-6.38, 2.36, 33.88], [-7.03, 4.43, 33.33], [-8.85, 3.14, 33.2], [-9.38, 1.09, 32.6], [-4.91, 3.22, 32.42], [-7.25, 2.31, 31.57], [-5.36, 1.06, 31.77], [-7.88, 4.53, 31.18], [-3.42, 2.32, 43.28], [-10.05, 0.2, 42.68], [-11.9, -1.03, 42.75], [-0.22, 1.11, 42.03], [-1.82, 3.19, 41.85], [-10.27, -1.88, 41.11], [-2.34, 1.05, 41.31], [-10.91, 0.25, 40.57], [-0.3, 2.37, 40.21], [-0.93, 4.43, 39.59], [-2.74, 3.16, 39.63], [-3.31, 1.1, 38.94], [-10.92, -1.01, 38.68], [-1.17, 2.33, 38.04], [-11.48, -3.16, 38.02], [-1.81, 4.46, 37.45], [-3.32, 2.36, 37.06], [-10.04, 0.23, 36.44], [-11.88, -1.05, 36.46], [-0.29, 1.1, 35.81], [-1.82, 3.21, 35.5], [-10.3, -1.87, 34.9], [-2.38, 1.05, 34.84], [-10.93, 0.26, 34.27], [-0.31, 2.35, 33.87], [-0.95, 4.43, 33.25], [-2.79, 3.13, 33.19], [-3.28, 1.06, 32.62], [-10.97, -1.01, 32.42], [-1.14, 2.27, 31.64], [-11.38, -3.18, 31.7], [-1.85, 4.37, 31.15]], "largest_force_eV_per_A": 0.014}, "notes_on_the_results": {"warnings": ["The joined cell has rearranged, moving an atom of Mg in BaMg₂Bi₂ by 1.3 Å, and another search could end elsewhere.", "The comparison with measurements had no search of the whole zone, and took every spin–orbit shift from r²SCAN, so it doesn't test how the edges of BaMg₂Bi₂ are found here."]}, "run_times": ["structure search with the learned potential PET-MAD and D3 (203 atoms): 297 s on 16 vCPUs (AMD EPYC).", "r²SCAN+rVV10 potentials and edges of a bulk crystal in our DFT code (5 atoms): 4 s on 16 vCPUs (AMD EPYC).", "HSE06 band edges of a bulk crystal in our DFT code (5 atoms): 9 s on 16 vCPUs (AMD EPYC).", "r²SCAN+rVV10 relaxation of a slab in our DFT code, 3 runs (75 to 203 atoms): 96 to 628 s each on 16 vCPUs (AMD EPYC).", "r²SCAN+rVV10 single point of a slab in our DFT code (203 atoms): 422 s on 60 vCPUs (AMD EPYC).", "r²SCAN+rVV10 single point of a slab in our DFT code, 2 runs (75 to 128 atoms): 143 to 168 s each on 16 vCPUs (AMD EPYC, Intel Xeon).", "HSE06 band edges of BaMg₂Bi₂, at listed points and over the zone, in our DFT code (5 atoms): 14 s on 16 vCPUs (Intel Xeon).", "HSE06 band edges of BaMg₂Bi₂ over the zone, without and with spin–orbit coupling, each started from r²SCAN, in our DFT code (5 atoms): 392 s on 16 vCPUs (Intel Xeon)."]}